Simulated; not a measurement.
{"material": "P-42₁m AgYTe₂(001) on Fd-3m C(100)", "family": "junctions of semiconductors and insulators", "design": {"substrate": "C", "film": "AgYTe2", "fit": 1}, "method": "One abrupt interface between two stoichiometric slabs in vacuum, at 0 K, with the film strained to the substrate. Indices are on the axes of each space group's standard setting. Each crystal was relaxed beforehand in r²SCAN+rVV10 in VASP. The learned potential PET-MAD ranked its faces and endings, and with D3 chose the arrangement, and but for magnetic metals and some other magnets set the film's thinning and inner displacements and each slab's far face, which DFT holds as they are. r²SCAN+rVV10 in our DFT code (PAW, 480 eV, dipole correction) relaxed up to 6 Å on each side of the interface, and the same atoms of each slab alone, for up to three pairs of endings. The values are those of the pair with the highest work of separation less the cost of its two cuts, which is the potential's less what the bare slabs gain in DFT. Band edges are those of the unstrained bulk crystals in HSE06, plus any spin–orbit shift from r²SCAN in VASP, lined up by the atoms' potentials in each slab's middle, and followed to the interface along any field there.", "check_against_measurements": {"summary": "The valence offsets were compared with published measurements on 103 pairs, whatever face was measured, and the conduction offsets on 40, many of them derived from measured gaps. They were 0.91 and 0.93 eV off (root mean square). Half of the valence offsets were within 0.38 eV, but 19 missed by over 1 eV, and the worst by 3.9 eV. Sorted afterwards, those with a face that is said to be made neutral by a partly filled plane, or with a warning of a field, did no better than predicting no change, and those with a gap of over 6 eV were about 1.2 eV off. The work and the dipole are unchecked. About a fifth of the library was added after this comparison: most of its magnets, ordered alloys and semimetals, every crystal of over 24 atoms, and those with Pr, Nd or a noble gas.", "properties": {"valence offset": {"bar": "missed, with a mean error in a change of 0.92 eV, against a bar of 0.35 and 1.76 for predicting no change", "least_change_taken_as_resolved": "0.95 eV"}, "conduction offset": {"bar": "missed, with a mean error in a change of 0.70 eV, against a bar of 0.35 and 1.42 for predicting no change", "least_change_taken_as_resolved": "0.95 eV"}}}, "known_limit": "Our DFT code often warns that a k-mesh, which is shifted off Γ, lacks the crystal's symmetry. For 107 bulk crystals with that warning, the HSE06 gaps were within 0.1 eV of VASP's. Its effect on the slabs is untested.", "warnings": ["Nothing tests how far the two crystals would react in time, or whether this interface could be grown. Other faces, endings or oxygen contents can give very different values."], "caution": "Some of these results are doubtful; see the notes after them.", "substrate": {"formula": "C", "space_group": "Fd-3m", "lattice_lengths_A": [3.559, 3.559, 3.559], "face": "(100)", "cells_in_the_ending": 1, "outer_planes_before_relaxing": "C, C at 0.9 Å, C at 1.8 Å, C at 2.7 Å", "hse06_gap_eV": 5.3, "r2scan_rvv10_gap_without_spin_orbit_coupling_eV": 4.34, "spin_orbit_coupling_included": false, "bare_ionisation_energy_eV": 6.67, "bare_electron_affinity_eV": 1.37}, "film": {"formula": "AgYTe2", "space_group": "P-42_1m", "lattice_lengths_A": [7.124, 7.124, 4.634], "face": "(001)", "cells_in_the_ending": 1, "outer_planes_before_relaxing": "Te₂, Y at 0.4 Å, Ag₂ at 1.3 Å, Y at 2.3 Å", "on_the_relaxed_bare_face": "each element's outermost atom lies at a depth of 0.0 Å for Te, 0.9 Å for Y and 1.4 Å for Ag", "note": "The lattice lengths are the unstrained crystal's, and the bare levels the strained film's.", "hse06_gap_eV": 1.44, "r2scan_rvv10_gap_without_spin_orbit_coupling_eV": 1.08, "spin_orbit_coupling_included": true, "bare_ionisation_energy_eV": 5.1, "bare_electron_affinity_eV": 3.66}, "fit": "1 cell of AgYTe₂(001) on 8 of C(100), with [100] along [001], in 50.7 Å² and 184 atoms; the film is strained by −0.1% and −0.1% in the plane and +0.2% along its normal", "values": {"valence_offset_eV": 0.56, "conduction_offset_eV": -3.31, "work_of_separation_J_per_m2": 1.09, "shortest_distance_across_A": 2.23, "interface_dipole_eV": -1.02, "alignment": "straddling (type I), with the lower conduction edge in AgYTe₂ and the higher valence edge in AgYTe₂"}, "standard_errors": {}, "definitions": {"valence_offset_eV": "The film's valence edge less the substrate's.", "conduction_offset_eV": "The film's conduction edge less the substrate's.", "work_of_separation_J_per_m2": "The energy to part the interface into two relaxed slabs, with the film still strained.", "shortest_distance_across_A": "The shortest distance between an atom of the substrate and one of the film.", "interface_dipole_eV": "How far joining raises the film's levels against the substrate's, from where a common vacuum level puts them."}, "search": ["the learned potential PET-MAD, with D3's dispersion, relaxed 32 placings, and has a work of separation of 0.83 J/m² for this one", "C ends, before relaxing and in one cell of its face, in C, C at 0.9 Å, C at 1.8 Å, C at 2.7 Å", "AgYTe₂ ends, before relaxing and in one cell of its face, in Te₂, Y at 0.4 Å, Ag₂ at 1.3 Å, Y at 2.3 Å", "the far face of C, away from the interface, is capped with hydrogen, which the count of atoms includes"], "other_endings": [], "bonding": "shortest distance across 2.23 Å (Te–C, the film's atom first); contacts within 1.17 times their covalent radii and 0.7 Å of both atoms' shortest: Te–C 3.9 per nm² at 2.23 Å, Y–C 11.8 per nm² at 2.33–2.93 Å", "structure": {"cell_A": [[5.033, 5.033, 0.0], [-5.033, 5.033, 0.0], [0.0, 0.0, 50.4]], "symbols": "C C C C C C C C C C C C C C C C H H C C C C C C C C C C C C C C C C H H C C C C C C C C C C C C C C C C H H C C C C C C C C C C C C C C C C H H C C C C C C C C C C C C C C C C H H C C C C C C C C C C C C C C C C H H C C C C C C C C C C C C C C C C H H C C C C C C C C C C C C C C C C H H Te Te Y Ag Ag Y Te Te Te Te Y Ag Ag Y Te Te Te Te Y Ag Ag Y Te Te Te Te Y Ag Ag Y Te Te Te Te Y Ag Ag Y Te Te", "substrate_atoms": 144, "positions_from_the_learned_potential_A": [[-2.37, 3.78, 7.52], [2.51, 7.55, 8.36], [-1.26, 2.52, 9.26], [-1.26, 3.77, 10.14], [-2.52, 3.77, 11.03], [-2.52, 2.52, 11.91], [-1.26, 2.52, 12.8], [-1.26, 3.77, 13.69], [-2.52, 3.77, 14.58], [-2.52, 2.52, 15.47], [-1.26, 2.52, 16.36], [-1.26, 3.77, 17.25], [-2.51, 3.78, 18.2], [2.51, 7.55, 19.13], [-1.17, 2.51, 19.94], [-0.7, 3.78, 20.6], [-2.76, 3.78, 6.51], [-1.36, 3.77, 7.27], [-2.37, 6.29, 7.52], [-2.52, 5.03, 8.36], [-1.26, 5.03, 9.26], [-1.26, 6.29, 10.14], [-2.52, 6.29, 11.03], [-2.52, 5.03, 11.91], [-1.26, 5.03, 12.8], [-1.26, 6.29, 13.69], [-2.52, 6.29, 14.58], [-2.52, 5.03, 15.47], [-1.26, 5.03, 16.36], [-1.27, 6.29, 17.25], [-2.51, 6.29, 18.2], [-2.52, 5.03, 19.13], [-1.18, 5.04, 19.93], [-0.71, 6.29, 20.61], [-2.76, 6.29, 6.51], [-1.36, 6.29, 7.27], [0.15, 1.26, 7.52], [5.03, 5.03, 8.36], [-3.78, 5.03, 9.26], [-3.77, 6.29, 10.14], [-0.0, 1.26, 11.03], [0.0, 0.0, 11.91], [-3.77, 5.03, 12.8], [1.26, 1.26, 13.69], [0.0, 1.26, 14.58], [0.0, 0.0, 15.47], [-3.77, 5.03, 16.36], [-3.76, 6.29, 17.24], [0.0, 1.26, 18.08], [0.0, 0.02, 18.95], [-3.86, 5.03, 19.98], [0.82, 1.28, 20.77], [-0.25, 1.26, 6.51], [1.15, 1.26, 7.27], [0.15, 3.78, 7.52], [-0.01, 2.52, 8.36], [1.26, 2.52, 9.26], [1.26, 3.77, 10.14], [-0.0, 3.77, 11.03], [0.0, 2.52, 11.91], [1.26, 2.52, 12.8], [1.26, 3.77, 13.69], [0.0, 3.77, 14.58], [0.0, 2.52, 15.47], [1.26, 2.52, 16.36], [1.26, 3.77, 17.25], [0.0, 3.77, 18.09], [-0.0, 2.48, 18.93], [1.17, 2.51, 19.94], [0.69, 3.78, 20.6], [-0.25, 3.78, 6.51], [1.15, 3.77, 7.27], [0.15, 6.29, 7.52], [-0.01, 5.03, 8.36], [1.26, 5.03, 9.26], [1.26, 6.29, 10.14], [-0.0, 6.29, 11.03], [0.0, 5.03, 11.91], [1.26, 5.03, 12.8], [1.26, 6.29, 13.69], [0.0, 6.29, 14.58], [0.0, 5.03, 15.47], [1.26, 5.03, 16.36], [1.27, 6.29, 17.25], [0.0, 6.3, 18.07], [0.0, 5.04, 18.89], [1.18, 5.03, 19.93], [0.71, 6.29, 20.61], [-0.25, 6.29, 6.51], [1.15, 6.29, 7.27], [0.15, 8.81, 7.52], [-0.01, 7.55, 8.36], [1.26, 7.55, 9.26], [-3.77, 3.77, 10.14], [-0.0, 8.81, 11.03], [0.0, 7.55, 11.91], [1.26, 7.55, 12.8], [-3.77, 3.77, 13.69], [0.0, 8.81, 14.58], [0.0, 7.55, 15.47], [1.26, 7.55, 16.36], [-3.76, 3.78, 17.25], [0.0, 8.83, 18.09], [0.01, 7.57, 18.9], [1.16, 7.58, 19.93], [0.77, 8.82, 20.74], [-0.25, 8.81, 6.51], [1.15, 8.8, 7.27], [2.66, 3.78, 7.52], [2.51, 2.52, 8.36], [-1.26, 7.55, 9.26], [-1.26, 8.81, 10.14], [2.52, 3.77, 11.03], [2.52, 2.52, 11.91], [-1.26, 7.55, 12.8], [3.77, 3.77, 13.69], [2.52, 3.77, 14.58], [2.52, 2.52, 15.47], [-1.26, 7.55, 16.36], [3.77, 3.78, 17.25], [2.52, 3.78, 18.2], [2.52, 2.53, 19.13], [-1.16, 7.57, 19.93], [-0.78, 8.81, 20.73], [2.27, 3.78, 6.51], [3.67, 3.77, 7.27], [2.66, 6.29, 7.52], [2.51, 5.03, 8.36], [3.77, 5.03, 9.26], [-1.26, 1.26, 10.14], [2.52, 6.29, 11.03], [2.52, 5.03, 11.91], [3.77, 5.03, 12.8], [-1.26, 1.26, 13.69], [2.52, 6.29, 14.58], [2.52, 5.03, 15.47], [3.77, 5.03, 16.36], [3.77, 6.29, 17.25], [2.52, 6.29, 18.2], [2.53, 5.03, 19.14], [3.88, 5.03, 19.98], [-0.82, 1.28, 20.77], [2.27, 6.29, 6.51], [3.67, 6.29, 7.27], [0.01, 8.86, 43.89], [0.01, 4.49, 43.89], [0.01, 1.64, 43.03], [2.52, 4.15, 42.53], [-2.51, 4.16, 42.54], [0.0, 6.67, 41.73], [-2.89, 6.67, 41.06], [2.9, 6.67, 41.06], [0.0, 8.71, 39.19], [0.0, 4.64, 39.19], [0.0, 1.64, 38.81], [2.52, 4.16, 37.87], [-2.51, 4.16, 37.87], [0.0, 6.67, 36.93], [-2.99, 6.67, 36.54], [3.0, 6.67, 36.54], [0.0, 8.71, 34.55], [0.0, 4.64, 34.55], [0.0, 1.64, 34.16], [2.52, 4.16, 33.22], [-2.51, 4.16, 33.22], [0.0, 6.67, 32.28], [-2.99, 6.67, 31.9], [3.0, 6.67, 31.9], [0.0, 8.71, 29.91], [0.0, 4.64, 29.91], [0.0, 1.64, 29.52], [2.52, 4.16, 28.58], [-2.51, 4.16, 28.58], [0.0, 6.67, 27.64], [-2.97, 6.69, 27.28], [2.98, 6.69, 27.28], [-0.0, 8.84, 25.43], [0.0, 4.88, 24.99], [0.01, 1.83, 25.05], [2.46, 3.9, 24.0], [-2.47, 3.9, 24.03], [0.0, 7.59, 22.67], [-3.12, 6.39, 22.72], [3.12, 6.4, 22.72]], "relaxed_positions_A": [[-2.37, 3.78, 7.52], [2.51, 7.55, 8.36], [-1.26, 2.52, 9.26], [-1.26, 3.77, 10.14], [-2.52, 3.77, 11.03], [-2.52, 2.52, 11.91], [-1.26, 2.52, 12.8], [-1.26, 3.77, 13.69], [-2.52, 3.77, 14.58], [-2.52, 2.52, 15.47], [-1.26, 2.52, 16.36], [-1.27, 3.77, 17.25], [-2.52, 3.78, 18.21], [2.51, 7.55, 19.14], [-1.17, 2.5, 19.94], [-0.7, 3.77, 20.61], [-2.76, 3.78, 6.51], [-1.36, 3.77, 7.27], [-2.37, 6.29, 7.52], [-2.52, 5.03, 8.36], [-1.26, 5.03, 9.26], [-1.26, 6.29, 10.14], [-2.52, 6.29, 11.03], [-2.52, 5.03, 11.91], [-1.26, 5.03, 12.8], [-1.26, 6.29, 13.69], [-2.52, 6.29, 14.58], [-2.52, 5.03, 15.47], [-1.26, 5.03, 16.36], [-1.27, 6.29, 17.25], [-2.52, 6.29, 18.21], [-2.52, 5.03, 19.15], [-1.17, 5.03, 19.93], [-0.7, 6.28, 20.6], [-2.76, 6.29, 6.51], [-1.36, 6.29, 7.27], [0.15, 1.26, 7.52], [5.03, 5.03, 8.36], [-3.78, 5.03, 9.26], [-3.77, 6.29, 10.14], [-0.0, 1.26, 11.03], [0.0, 0.0, 11.91], [-3.77, 5.03, 12.8], [1.26, 1.26, 13.69], [0.0, 1.26, 14.58], [0.0, 0.0, 15.47], [-3.77, 5.03, 16.36], [-3.76, 6.29, 17.25], [-0.0, 1.25, 18.08], [-0.0, 0.02, 18.96], [-3.86, 5.04, 19.97], [0.83, 1.27, 20.77], [-0.25, 1.26, 6.51], [1.15, 1.26, 7.27], [0.15, 3.78, 7.52], [-0.01, 2.52, 8.36], [1.26, 2.52, 9.26], [1.26, 3.77, 10.14], [-0.0, 3.77, 11.03], [0.0, 2.52, 11.91], [1.26, 2.52, 12.8], [1.26, 3.77, 13.69], [0.0, 3.77, 14.58], [0.0, 2.52, 15.47], [1.26, 2.52, 16.36], [1.27, 3.77, 17.25], [-0.0, 3.76, 18.08], [-0.0, 2.49, 18.92], [1.17, 2.5, 19.94], [0.69, 3.77, 20.62], [-0.25, 3.78, 6.51], [1.15, 3.77, 7.27], [0.15, 6.29, 7.52], [-0.01, 5.03, 8.36], [1.26, 5.03, 9.26], [1.26, 6.29, 10.14], [-0.0, 6.29, 11.03], [0.0, 5.03, 11.91], [1.26, 5.03, 12.8], [1.26, 6.29, 13.69], [0.0, 6.29, 14.58], [0.0, 5.03, 15.47], [1.26, 5.03, 16.36], [1.27, 6.29, 17.25], [-0.0, 6.3, 18.08], [0.0, 5.03, 18.89], [1.17, 5.03, 19.93], [0.71, 6.28, 20.61], [-0.25, 6.29, 6.51], [1.15, 6.29, 7.27], [0.15, 8.81, 7.52], [-0.01, 7.55, 8.36], [1.26, 7.55, 9.26], [-3.77, 3.77, 10.14], [-0.0, 8.81, 11.03], [0.0, 7.55, 11.91], [1.26, 7.55, 12.8], [-3.77, 3.77, 13.69], [0.0, 8.81, 14.58], [0.0, 7.55, 15.47], [1.26, 7.55, 16.36], [-3.76, 3.78, 17.25], [0.0, 8.82, 18.09], [-0.0, 7.57, 18.92], [1.17, 7.57, 19.94], [0.81, 8.83, 20.76], [-0.25, 8.81, 6.51], [1.15, 8.8, 7.27], [2.66, 3.78, 7.52], [2.51, 2.52, 8.36], [-1.26, 7.55, 9.26], [-1.26, 8.81, 10.14], [2.52, 3.77, 11.03], [2.52, 2.52, 11.91], [-1.26, 7.55, 12.8], [3.77, 3.77, 13.69], [2.52, 3.77, 14.58], [2.52, 2.52, 15.47], [-1.26, 7.55, 16.36], [3.77, 3.78, 17.25], [2.52, 3.78, 18.2], [2.52, 2.52, 19.14], [-1.17, 7.58, 19.94], [-0.81, 8.83, 20.76], [2.27, 3.78, 6.51], [3.67, 3.77, 7.27], [2.66, 6.29, 7.52], [2.51, 5.03, 8.36], [3.77, 5.03, 9.26], [-1.26, 1.26, 10.14], [2.52, 6.29, 11.03], [2.52, 5.03, 11.91], [3.77, 5.03, 12.8], [-1.26, 1.26, 13.69], [2.52, 6.29, 14.58], [2.52, 5.03, 15.47], [3.77, 5.03, 16.36], [3.76, 6.29, 17.25], [2.52, 6.29, 18.2], [2.52, 5.03, 19.14], [3.86, 5.03, 19.97], [-0.83, 1.27, 20.76], [2.27, 6.29, 6.51], [3.67, 6.29, 7.27], [0.01, 8.89, 43.88], [0.01, 4.53, 43.87], [0.01, 1.68, 43.01], [2.52, 4.19, 42.51], [-2.51, 4.19, 42.52], [0.0, 6.71, 41.71], [-2.89, 6.71, 41.04], [2.9, 6.71, 41.04], [0.0, 8.75, 39.17], [0.0, 4.67, 39.17], [0.0, 1.68, 38.79], [2.52, 4.19, 37.85], [-2.51, 4.19, 37.85], [0.0, 6.71, 36.91], [-2.99, 6.71, 36.52], [3.0, 6.71, 36.52], [0.0, 8.75, 34.53], [0.0, 4.67, 34.53], [0.0, 1.68, 34.14], [2.52, 4.19, 33.2], [-2.51, 4.19, 33.2], [0.0, 6.71, 32.26], [-2.99, 6.71, 31.88], [3.0, 6.71, 31.88], [0.0, 8.75, 29.89], [0.0, 4.67, 29.89], [0.0, 1.68, 29.5], [2.52, 4.19, 28.56], [-2.51, 4.19, 28.56], [0.0, 6.71, 27.62], [-2.97, 6.72, 27.26], [2.98, 6.72, 27.26], [-0.0, 8.88, 25.4], [0.0, 4.91, 25.02], [0.01, 1.88, 25.03], [2.39, 3.91, 23.89], [-2.4, 3.91, 23.94], [0.0, 7.68, 22.62], [-3.11, 6.39, 22.71], [3.12, 6.4, 22.71]], "largest_force_eV_per_A": 0.243}, "notes_on_the_results": {"warnings": ["Alone, the slab of C has states deep in its gap, as a face that isn't fully reconstructed does. Its bare levels, the dipole and the work may therefore be far from a real surface's, and so may the line-up where the crystals hardly bond."]}, "run_times": ["structure search with the learned potential PET-MAD and D3 (184 atoms): 932 s on 16 vCPUs (Intel Xeon).", "r²SCAN+rVV10 potentials and edges of a bulk crystal in our DFT code, 2 runs (2 to 8 atoms): 6 to 7 s each on 16 vCPUs (AMD EPYC).", "HSE06 band edges of a bulk crystal in our DFT code, 2 runs (2 to 8 atoms): 4 to 19 s each on 16 vCPUs (AMD EPYC).", "r²SCAN+rVV10 relaxation of a slab in our DFT code, 4 runs (40 to 184 atoms): 53 to 633 s each on 16 vCPUs (AMD EPYC, Intel Xeon).", "r²SCAN+rVV10 single point of a slab in our DFT code, 3 runs (40 to 184 atoms): 28 to 229 s each on 16 vCPUs (AMD EPYC)."]}